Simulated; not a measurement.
{"formula": "Ca2RhIn", "space_group": "Cm", "property": "plasma frequency and Fermi velocity", "method": {"name": "r²SCAN+rVV10", "program": "The DFT code and BoltzTraP2 26.3.1", "known_error": "In our tests on 28 metals, its plasma frequencies missed the measured ones by 13% in the median and were mostly too high, most of all in the magnets Fe and FeSn, at 1.7 and 2.6 times the measured."}, "notes": ["BoltzTraP2 interpolated the bands from 516 irreducible k-points. The sums over the Fermi surface are at 300 K, without spin–orbit coupling. The plasma frequency is Drude's, unscreened. All electrons are taken to have one mean free path λ, which isn't calculated. Correlations that make electrons heavier are left out."], "caution": "The crystal's structure or ground state is in some doubt; see the notes after the results.", "structure": {"cell": {"a": 8.992, "b": 4.189, "c": 6.2, "beta": 115.72}, "sites": [["Ca", "2a", 0, 0, 0], ["Ca", "2a", 0.1786, 0, 0.609], ["Rh", "2a", 0.4682, 0, 0.2935], ["In", "2a", 0.7811, 0, 0.304]], "relaxed_in": "r²SCAN+rVV10", "starting_structure": "a guess, made by putting other elements into a known structure and scaling its cell"}, "values": {"plasma_frequency_eV": 3.71, "rms_fermi_velocity_1e5_m_per_s": 4.84, "resistivity_times_mean_free_path_1e-16_ohm_m2": 18.6, "lowest_plasma_frequency_eV": 2.43, "highest_plasma_frequency_eV": 4.48, "resistivity_times_mean_free_path_along_best_axis_1e-16_ohm_m2": 14.3, "resistivity_times_mean_free_path_along_worst_axis_1e-16_ohm_m2": 32.1}, "ground_state": {"method": "r²SCAN+rVV10", "program": "dft", "energy_above_hull_meV_per_atom": 154, "magnetic_order": "none"}, "notes_on_the_results": {"notes": ["The plasma frequency is 4.48 eV at 2° from a, 3.92 along b and 2.43 at 2° from the normal to the ab plane, with a root mean square of 3.71. On their own k-mesh, these sums have 0.59 states per eV and atom at the Fermi level.", "The resistivity times λ is 14.3 × 10⁻¹⁶ Ω m² at 4° from a, 16.6 along b and 32.1 at 4° from the normal to the ab plane, with a harmonic mean of 18.6.", "The remaining notes are on the crystal's structure and ground state.", "The crystal's relaxation moved far from the starting structure.", "The crystal's strongest bonds, judged by their lengths, formed layers before its relaxation, and now form a three-dimensional network."]}, "run_times": {"this_property": ["r²SCAN+rVV10 single point with band energies, 3 runs (4 atoms, 480 k-points): from 10 s (bands at 222 k-points) to 10 s (bands at 320 k-points) on 16 vCPUs (AMD EPYC), summing to 30 s.", "BoltzTraP2, band interpolation and Boltzmann transport, 2 runs (4 atoms, 4 bands): 4 s (222 irreducible k-points) and 4 s (516 irreducible k-points) on 4 vCPUs (AMD EPYC).", "Together these used 8.5 vCPU-minutes."]}}